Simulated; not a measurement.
{"reaction": "MoHCp(CO)3 + CH3 → MoCp(CO)3 + CH4", "what": "Abstraction in the gas: CH3 takes H from Mo.", "abbreviations": {"Cp": "cyclopentadienyl, C5H5"}, "about": "One reaction of two uncharged molecules in the gas. The first is a precursor for atomic layer or chemical vapour deposition, a fragment of one or the product of its earlier exchanges, and the other a co-reactant, etchant, by-product or radical that it may meet. Such reactions run where doses overlap, and are only analogues of those on a surface. The reaction was listed by rule, so the same pair may react faster in another way, and its molecules may never have been made. Each is taken as a monomer, though some, such as BH3 and many of Al's, dimerise. Formulas show which atoms are joined, and no multiple bonds.", "method": {"program": "PySCF 2.15.1, in Gaussian basis sets with density fitting. Elements beyond Kr have scalar-relativistic core potentials, and lighter ones no relativity.", "search": "The learned potential OrbMol-v2 searched each molecule's shapes, conformers and spins. It sought the path from random guesses with the bonds half made, and by drawing the free molecules together, and followed each saddle down on both sides. Isomers of one complex are taken to interconvert freely.", "structures": "The lowest few forms of each molecule and the lowest path's saddles were relaxed in ωB97X-D3(BJ), in def2-TZVP with def2-SVP on C and H. So were that path's intermediates, and the reactants' complex and the deepest one where the potential binds them by over 34 kJ/mol, in one whole spin. That functional also gave the harmonic vibrations (by finite differences), the dipoles, the Mayer bond orders and the Hirshfeld charges, whose free atoms are spherical, spin-restricted Hartree–Fock ones.", "energies": "Single points on those structures in def2-TZVPD, with no counterpoise correction. ωB97M-V is the main method, and each molecule has the spin that is lowest in it. Open shells are unrestricted, and so is a singlet saddle, pair's complex or molecule with a partly filled d shell, where ωB97X-D3(BJ) finds that lower. Those states were tested for stability only in that functional, from which the others start. The d⁰ molecules of Cr, Ru and Os were tested too, unless a doubt says otherwise, but are taken as open shells only where all four functionals prefer that by 8 kJ/mol or more, since exact exchange favours it. Other singlet molecules are restricted and untested. r²SCAN has no exact exchange, and usually puts barriers too low. Spin–orbit coupling is left out, but for the levels of free O, OH and halogen atoms, which are from separate first-order PBE0 runs in our DFT code.", "thermal_terms": "Ideal gases at 1 bar, of rigid rotors with unscaled harmonic vibrations, each in one conformer. The entropy of modes under about 100 cm⁻¹ is damped by Grimme's formula. All the methods share these terms.", "rates": "Transition-state theory from the free reactants over each saddle, with Eckart's tunnelling. That is in series with their meeting, as hard spheres 5 Å across, and with the products' parting, by detailed balance with such a meeting (or for a single product, with its falling apart at kT/h). They're forward rates, in the limit of high pressure, with any complex in a steady state. An error of 10 kJ/mol changes one eightfold at 300 °C. The shared entropies' error can be tenfold too, and isn't in the spread."}, "known_errors": ["Against measurements on small molecules, ωB97M-V missed three of our five marks. Its reaction enthalpies are off by 7 kJ/mol on average (8%) in 27 cases with no transition metal, which passed, and by 20 (24%) in 14 with one, which missed. Its 16 rates of abstraction are off threefold on average, which passed. Its 12 other rates are off twentyfold, and their changes between like cases by 106%, which missed. The worst are its only two of transition metals: Ti(NMe2)4 with NH3 is ten million times too slow, for no known reason, and Fe(CO)4 with H2, which changes spin, 20,000 times too fast. Its 20 activation energies are off by 7 kJ/mol (42%), which missed. In that order CCSD(T), which lacks that Ti case, is off by 6%, 16%, elevenfold, eightfold and 21%. Four more cases have no calculated rate. Nearly all the rates are of silanes and germanes, and none is of Mo, W, Ru, Rh or Ir, nor of an exchange between centres, a silylation, an addition to an oxo or a transfer of O.", "In 47 random cases with a rate, most of them small, a separate search from other random starts gave one over ten times higher in 1 (2%), by 300,000 times, and over ten times lower in 2.", "DFT refines only the potential's lowest saddle for a stage, unless that fails. "], "molecules": {"MoHCp(CO)3": {"spin": "singlet", "reacting_bonds": ["Mo–H 1.70 Å, order 0.72"], "charges_e": ["Mo +0.30"], "dipole_D": 3.69, "symmetry_number": 1}, "CH3": {"spin": "doublet", "dipole_D": 0.0, "symmetry_number": 6}, "MoCp(CO)3": {"spin": "doublet", "charges_e": ["Mo +0.32"], "dipole_D": 3.56, "symmetry_number": 1}, "CH4": {"spin": "singlet", "reacting_bonds": ["C–H 1.10 Å, order 1.00"], "dipole_D": 0.0, "symmetry_number": 12}}, "reaction_enthalpy_at_298_K_kJ_mol": {"ωB97M-V": -154.7, "PW6B95-D3(BJ)": -157.9, "PBE0-D3(BJ)": -148.2, "r²SCAN-D4": -138.9, "range": "19.0 kJ/mol, 13% of their mean size", "signs": "agree"}, "of_which_zero_point_kJ_mol": 18.0, "ωB97M-V_reaction_free_energy_at_1_bar_kJ_mol": {"100 °C": -156.7, "200 °C": -156.6, "300 °C": -156.2, "400 °C": -155.6}, "paths": [{"whole_spin": "doublet", "tries": 208, "path": "The lowest found. A lower one may exist.", "stages": [{"saddle_between": "the reactants' complex and the products' complex, by descents on the potential, whose saddle is like this one", "imaginary_mode_cm-1": "156i", "enthalpy_over_the_free_reactants_at_298_K_kJ_mol": {"ωB97M-V": 1.3, "PW6B95-D3(BJ)": -3.1, "PBE0-D3(BJ)": -6.6, "r²SCAN-D4": -6.3, "range": "7.9 kJ/mol, of values near zero", "signs": "too near zero to tell"}, "of_which_zero_point_kJ_mol": 3.6, "entropy_at_298_K_J_mol_K": -117.9, "parting": ["Mo–H 1.73 Å, order 0.66"], "forming": ["C–H 2.02 Å, order 0.18"], "charge_on_the_first_reactants_atoms_e": -0.02, "spin_on_them": 0.15, "structure_Å": "Mo 0.00 0.00 0.00; C -1.99 0.98 0.68; H -2.67 0.49 1.38; C -2.02 0.88 -0.75; H -2.72 0.30 -1.33; C -0.98 1.71 -1.26; H -0.75 1.86 -2.32; C -0.32 2.33 -0.17; H 0.52 3.02 -0.23; C -0.94 1.88 1.03; H -0.66 2.18 2.04; C 1.04 -0.74 -1.51; O 1.66 -1.11 -2.40; C 1.05 -0.55 1.58; O 1.67 -0.82 2.51; C -0.65 -1.88 0.12; O -1.03 -2.96 0.19; H 1.67 0.42 -0.03; C 3.54 1.18 -0.08; H 4.01 0.22 0.11; H 3.50 1.56 -1.11; H 3.42 1.89 0.74"}], "lowest_complexes_found": [{"what": "the reactants' complex", "enthalpy_over_the_free_reactants_at_298_K_kJ_mol": {"ωB97M-V": -3.6, "PW6B95-D3(BJ)": -4.7, "PBE0-D3(BJ)": -4.1, "r²SCAN-D4": -3.1, "range": "1.6 kJ/mol, of values near zero", "signs": "agree"}, "entropy_at_298_K_J_mol_K": -92.5, "parting": ["Mo–H 1.70 Å, order 0.72"], "forming": ["C–H 3.64 Å, order 0.00"], "charge_on_the_first_reactants_atoms_e": -0.01, "spin_on_them": 0.03}]}], "rates": {"°C": [100, 200, 300, 400], "log10_rate_constant_cm3_per_molecule_and_s": {"ωB97M-V": [-12.9, -12.8, -12.7, -12.6], "PW6B95-D3(BJ)": [-12.3, -12.3, -12.3, -12.3], "PBE0-D3(BJ)": [-11.8, -11.9, -12.0, -12.0], "r²SCAN-D4": [-11.8, -11.9, -12.0, -12.0], "range": [1.1, 0.9, 0.7, 0.6]}, "ωB97M-V_log10_chance_per_collision": [-3.6, -3.6, -3.5, -3.5], "ωB97M-V_limited_at_300_°C_by": "a saddle", "ωB97M-V_tunnelling_factor_at_the_highest_saddle": [1.0, 1.0, 1.0, 1.0]}, "doubts": ["Some of these results are doubtful; see the notes after them."], "notes_on_the_results": {"doubts": ["Its highest saddle lies below the free reactants in electronic energy, where transition-state theory overstates the rate. No barrier was sought on the way into the complex before it."]}, "run_times": ["search over shapes, conformers and spins, with the learned potential OrbMol-v2, 4 runs (4 to 18 atoms): 9 to 160 s each on 4 vCPUs (AMD EPYC, Intel Xeon).", "ωB97X-D3(BJ) relaxations and vibrations, and single points in four functionals, in PySCF, 2 runs (17 to 18 atoms): 2,907 to 3,299 s each on 8 vCPUs (AMD EPYC).", "ωB97X-D3(BJ) relaxations and vibrations, and single points in four functionals, in PySCF, 2 runs (4 to 5 atoms): 15 to 17 s each on 4 vCPUs (AMD EPYC).", "search for a reaction's path, with the learned potential OrbMol-v2, 2 runs (22 atoms): 810 to 905 s each on 16 vCPUs (AMD EPYC).", "ωB97X-D3(BJ) saddle search and vibrations, and single points in four functionals, in PySCF (22 atoms): 2,131 s on 16 vCPUs (AMD EPYC).", "ωB97X-D3(BJ) relaxation of a complex, its vibrations, and single points in four functionals, in PySCF (22 atoms): 5,102 s on 16 vCPUs (AMD EPYC)."]}